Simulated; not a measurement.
{"formula": "CmSb3O9", "space_group": "Cmcm", "property": "orbital make-up of the electronic states", "method": {"name": "r²SCAN, with Löwdin's projections of the states", "program": "our DFT code", "known_error": "In our tests on 61 crystals, our DFT code and VASP agreed within 0.05 eV on a centre and 1 point on a share nine times in ten, but another choice of orbitals often changes a share by 10 to 60% of itself, and typically moves a centre by 0.1 eV, or by 0.3 for an early metal's d and 0.7 for a metal's p."}, "notes": ["Our DFT code projects the states on free atoms' orbitals, made orthogonal by Löwdin's method, and our own script averages over energy, so counts and shares are approximate.", "A shell's centre is the mean energy of the middle 80% of its filled states, over all its element's atoms, and its marks are the means around their 10% and 90% points. Its count includes its share of the bonds, so a formally empty shell has one too.", "What a shell has below the lowest energy that is counted, as in the 2s bands of N, O and F, is left out, so its count can be short.", "Energies are from the valence-band top, and states are counted down to −12 eV, or −17 for Sb 5s. A shell may have gaps between its marks, so its centre is a mean and needn't be a level. Weight in a distant band can pull a mark far out, and the centre too.", "In reality the 5f states of Cm are much changed by spin–orbit coupling and by correlation, which are left out, so their figures are only a rough guide.", "The shares of the highest filled and the lowest empty state are means over any states that are degenerate with them. Those within 0.3 eV can differ, since a flatter band nearby can outweigh that state.", "The rest of the states lies in shells that aren't named, such as most elements' outer s, or in no orbital, as between the atoms. Most metals' empty p shells aren't projected on, so their neighbours' counts and shares take in part of that weight.", "The d shell of Cm is wide enough to take in part of the neighbours' states, so its weight in the filled states can be too high.", "These states are calculated without spin–orbit coupling, which would split Sb 5p.", "The remaining notes are on the crystal's structure and ground state.", "Nearly all the compounds of Cm from which the hull is built are copies of like elements' compounds, so a missing competing phase is likelier than usual.", "The gap in r²SCAN is typically 20 to 30% too narrow, by our tests.", "r²SCAN can choose the wrong magnetic order, or give one to a crystal that really has none."], "caution": "The crystal's structure or ground state is in some doubt; see the notes after the results.", "structure": {"cell": {"a": 6.561, "b": 8.837, "c": 11.656}, "sites": [["Cm", "4c", 0, 0.2525, 0.25], ["Sb", "4a", 0, 0, 0], ["Sb", "8f", 0, 0.3781, 0.5925], ["O", "4c", 0, 0.5533, 0.25], ["O", "8f", 0, 0.1629, 0.6173], ["O", "8f", 0, 0.3945, 0.0745], ["O", "16h", 0.1953, 0.1135, 0.1008]], "relaxed_in": "r²SCAN", "starting_structure": "a guess, made by putting other elements into another crystal's structure, with its cell estimated from like compounds, by learned potentials and a fit to DFT's volumes"}, "values": {"filled_shells": {"Cm 6d": {"electrons_per_atom": 1.0, "centre_eV": -2.91, "lower_mark_eV": -5.5, "upper_mark_eV": -1.2}, "Cm 5f": {"electrons_per_atom": 7.1, "centre_eV": -1.11, "lower_mark_eV": -2.1, "upper_mark_eV": -0.4}, "Sb 5s": {"electrons_per_atom": 0.7, "centre_eV": -8.25, "lower_mark_eV": -9.6, "upper_mark_eV": -5.5}, "Sb 5p": {"electrons_per_atom": 1.1, "centre_eV": -4.82, "lower_mark_eV": -6.8, "upper_mark_eV": -2.7}, "O 2p": {"electrons_per_atom": 5.0, "centre_eV": -2.53, "lower_mark_eV": -6.1, "upper_mark_eV": -0.7}}, "shares_within_0.3_eV_of_the_valence_band_top_percent": {"O 2p": 67, "Cm 5f": 30, "the rest": 2}, "shares_within_0.3_eV_of_the_conduction_band_bottom_percent": {"Sb 5s": 37, "O 2p": 23, "Cm 6d": 3, "Sb 5p": 3, "the rest": 34}, "shares_of_the_highest_filled_state_percent": {"O 2p": 95, "Cm 5f": 4, "the rest": 1}, "shares_of_the_lowest_empty_state_percent": {"Sb 5s": 38, "O 2p": 21, "Cm 6d": 3, "Sb 5p": 2, "the rest": 37}}, "ground_state": {"method": "r²SCAN", "program": "our DFT code", "energy_above_hull_meV_per_atom": 0, "magnetic_order": "antiferromagnetic", "kind_of_order_is_decided_in_this_method": false}, "notes_on_the_results": {"notes": ["The remaining notes are on the crystal's structure and ground state.", "The magnetic order is undecided, since the lowest states are too close to rank with confidence.", "The gap depends on the order: in r²SCAN and on the same k-points, another state, with a net moment of 7.0 μB per formula unit, has a gap that is 0.09 eV narrower."]}, "run_times": {"this_property": ["Our DFT code, r²SCAN single point with density of states (26 atoms, 75 k-points, 605-point k-mesh for the density of states, spin-polarised): 3.5 min on 16 vCPUs (Intel Xeon)."]}}